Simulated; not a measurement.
{"series": "Adsorption of H2S and the thiols, RSH, on a free monolayer of MoS₂", "what_changes": "the group R", "about": "These values are gathered from the members' own records, and the series may have further members that aren't given here. A pair of members is compared in the methods that have both. The methods disagree on it if two put it in opposite orders, each by more than any stated margin, and it's otherwise too close to tell if one is within that margin. Signs are counted likewise. A percentage is null where the mean size is within the margin. Agreement between methods doesn't show that they're right.", "quantities": [{"quantity": "adsorption energy, in eV", "methods_and_checks": ["Plane-wave PAW DFT, with one adsorbate in a periodic slab's cell. A learned potential proposed the poses, r²SCAN+rVV10 relaxed the best, and the other functionals took its lowest structure, which they relaxed again on metals and left as it was elsewhere, so another form may be lower in them. Each value is for the lowest structure found in which the adsorbate stays whole, counted from the clean slab and the free adsorbate, and is negative for binding. A member that reacted in every start, or in effect in its lowest structure, is missing. Reactions weren't searched for and no barrier was calculated, so a member with no remark on a lower product may be only metastable too. Members can also differ in their cell, as each one's coverage shows, and unlike surfaces in their slab's thickness and in how fully they're ended."], "members": [{"member": "H2S", "note": "0.7 per nm²; no bond to the surface; its class is unchecked against measurements", "r²SCAN+rVV10": -0.16, "rev-vdW-DF2": -0.17, "RPBE-D3": -0.18, "HSE06-D3": -0.25, "ωB97M-V": -0.19}, {"member": "MeSH", "note": "0.7 per nm²; no bond to the surface; its class is unchecked against measurements", "r²SCAN+rVV10": -0.27, "rev-vdW-DF2": -0.28, "RPBE-D3": -0.29, "HSE06-D3": -0.4, "ωB97M-V": -0.3}, {"member": "EtSH", "note": "0.7 per nm²; no bond to the surface; its class is unchecked against measurements", "r²SCAN+rVV10": -0.33, "rev-vdW-DF2": -0.33, "RPBE-D3": -0.38, "HSE06-D3": -0.48, "ωB97M-V": -0.39}, {"member": "BuSH", "note": "0.7 per nm²; no bond to the surface; its class is unchecked against measurements", "r²SCAN+rVV10": -0.48, "rev-vdW-DF2": -0.48, "RPBE-D3": -0.54, "HSE06-D3": -0.68, "ωB97M-V": -0.58}], "agreement": {"margin": 0.05, "all methods": {"on_each_member's_sign": {"agree": 4, "disagree": 0}, "on_each_pair's_order": {"agree": 5, "disagree": 0, "too_close_to_tell": 1}}, "rev-vdW-DF2 against r²SCAN+rVV10": {"on_each_member's_sign": {"agree": 4, "disagree": 0}, "on_each_pair's_order": {"agree": 5, "disagree": 0, "too_close_to_tell": 1}, "mean_difference": -0.005, "mean_absolute_difference_as_percent_of_the_mean_size": 1.6, "mean_absolute_difference_in_changes_between_members_as_percent_of_their_mean_size": 3.9}, "RPBE-D3 against r²SCAN+rVV10": {"on_each_member's_sign": {"agree": 4, "disagree": 0}, "on_each_pair's_order": {"agree": 6, "disagree": 0}, "mean_difference": -0.0375, "mean_absolute_difference_as_percent_of_the_mean_size": 12.1, "mean_absolute_difference_in_changes_between_members_as_percent_of_their_mean_size": 14.7}, "HSE06-D3 against r²SCAN+rVV10": {"on_each_member's_sign": {"agree": 4, "disagree": 0}, "on_each_pair's_order": {"agree": 6, "disagree": 0}, "mean_difference": -0.143, "mean_absolute_difference_as_percent_of_the_mean_size": 46.0, "mean_absolute_difference_in_changes_between_members_as_percent_of_their_mean_size": 34.3}, "ωB97M-V against r²SCAN+rVV10": {"on_each_member's_sign": {"agree": 4, "disagree": 0}, "on_each_pair's_order": {"agree": 6, "disagree": 0}, "mean_difference": -0.055, "mean_absolute_difference_as_percent_of_the_mean_size": 17.7, "mean_absolute_difference_in_changes_between_members_as_percent_of_their_mean_size": 23.5}}}]}